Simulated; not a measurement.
{"formula": "Fr2HfSe3", "space_group": "Cmcm", "property": "orbital make-up of the electronic states", "method": {"name": "r²SCAN+rVV10, with Löwdin's projections of the states", "program": "our DFT code", "known_error": "In our tests on 61 crystals, our DFT code and VASP agreed within 0.05 eV on a centre and 1 point on a share nine times in ten, but another choice of orbitals often changes a share by 10 to 60% of itself, and typically moves a centre by 0.1 eV, or by 0.3 for an early metal's d and 0.7 for a metal's p."}, "notes": ["Our DFT code projects the states on free atoms' orbitals, made orthogonal by Löwdin's method, and our own script averages over energy, so counts and shares are approximate.", "A shell's centre is the mean energy of the middle 80% of its filled states, over all its element's atoms, and its marks are the means around their 10% and 90% points. Its count includes its share of the bonds, so a formally empty shell has one too.", "Energies are from the valence-band top, and states are counted down to −17 eV. A shell may have gaps between its marks, so its centre is a mean and needn't be a level. Weight in a distant band can pull a mark far out, and the centre too.", "The shares of the highest filled and the lowest empty state are means over any states that are degenerate with them. Those within 0.3 eV can differ, since a flatter band nearby can outweigh that state.", "The rest of the states lies in shells that aren't named, such as most elements' outer s, or in no orbital, as between the atoms. Most metals' empty p shells aren't projected on, so their neighbours' counts and shares take in part of that weight.", "These states are calculated without spin–orbit coupling, which would split Hf 5d and Se 4p.", "The remaining notes are on the crystal's structure and ground state.", "Nearly all the compounds of Fr from which the hull is built are copies of like elements' compounds, so a missing competing phase is likelier than usual.", "The gap in r²SCAN+rVV10 is typically 20 to 30% too narrow, by our tests."], "structure": {"cell": {"a": 13.254, "b": 9.633, "c": 7.1}, "sites": [["Fr", "8g", 0.1541, 0.1611, 0.25], ["Hf", "4c", 0, 0.5793, 0.25], ["Se", "4c", 0, 0.8357, 0.25], ["Se", "8e", 0.3653, 0, 0]], "relaxed_in": "r²SCAN+rVV10", "starting_structure": "a guess, made by putting other elements into another crystal's structure, with its cell estimated from like compounds, by learned potentials and a fit to DFT's volumes"}, "values": {"filled_shells": {"Hf 5d": {"electrons_per_atom": 2.7, "centre_eV": null, "lower_mark_eV": null, "upper_mark_eV": -1.1}, "Se 4p": {"electrons_per_atom": 4.9, "centre_eV": -1.63, "lower_mark_eV": -3.2, "upper_mark_eV": -0.5}}, "shares_within_0.3_eV_of_the_valence_band_top_percent": {"Se 4p": 92, "Hf 5d": 5, "the rest": 3}, "shares_within_0.3_eV_of_the_conduction_band_bottom_percent": {"Hf 5d": 75, "Se 4p": 9, "the rest": 16}, "shares_of_the_highest_filled_state_percent": {"Se 4p": 93, "Hf 5d": 5, "the rest": 2}, "shares_of_the_lowest_empty_state_percent": {"Hf 5d": 76, "Se 4p": 6, "the rest": 17}}, "ground_state": {"method": "r²SCAN+rVV10", "program": "our DFT code", "energy_above_hull_meV_per_atom": 0, "magnetic_order": "none"}, "notes_on_the_results": {"notes": ["Part of Hf 5d lies far down, among the s bands, which pull its lower mark down to −9.6 eV, and can pull its centre too, which comes out at −2.56 eV, so neither is given as a value."]}, "run_times": {"this_property": ["Our DFT code, r²SCAN+rVV10 single point with density of states (12 atoms, 4×4×4 k-mesh, 392-point k-mesh for the density of states): 54 s on 16 vCPUs (Intel Xeon)."]}}